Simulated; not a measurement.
{"formula": "Y3Cu4Al7", "space_group": "C2/m", "property": "Bader charges", "method": {"name": "r²SCAN, with Bader's analysis of the density", "program": "our DFT code", "known_error": "In our tests on over 100 crystals, our DFT code's and VASP's mean charges of an element differed by 0.01 e in the median, and by about 0.3 e at most, in perchlorates, where our DFT code's match a calculation with all the electrons."}, "notes": ["Sites are numbered by element in the order of the structure's list, and are given only where an element's atoms differ by 0.05 e or more.", "A Bader charge is not an oxidation state: in a salt it's usually smaller, and in an alloy it also counts how the atoms share the space.", "Our own script averages the atoms' charges, and gives any maximum of the density on a bond between two like atoms of a non-metal or metalloid to those atoms.", "Electrons between the atoms, as in an electride, count as an atom's unless the density has a maximum there."], "structure": {"cell": {"a": 15.576, "b": 4.194, "c": 9.581, "beta": 128.16}, "sites": [["Y", "2a", 0, 0, 0], ["Y", "4i", 0.305, 0, 0.3116], ["Cu", "4i", 0.3424, 0, 0.7044], ["Cu", "4i", 0.4966, 0, 0.2953], ["Al", "2c", 0, 0, 0.5], ["Al", "4i", 0.1328, 0, 0.8541], ["Al", "4i", 0.138, 0, 0.4098], ["Al", "4i", 0.3432, 0, 0.9647]], "relaxed_in": "r²SCAN", "starting_structure": "a guess, made by putting other elements into another crystal's structure, and relaxing or resizing it with learned potentials"}, "values": {"mean_charges_e": {"Y": 1.58, "Cu": -1.38, "Al": 0.11}, "charges_of_unlike_sites_e": {"Cu1": -1.64, "Cu2": -1.12, "Al1": -0.02, "Al2": -0.16, "Al3": 0.54, "Al4": 0.01}, "mean_basin_volumes_Å3": {"Y": 15.7, "Cu": 20.6, "Al": 16.6}}, "ground_state": {"method": "r²SCAN", "program": "our DFT code", "energy_above_hull_meV_per_atom": 73, "magnetic_order": "none"}, "run_times": {"this_property": ["Our DFT code, r²SCAN single point with Bader charges (14 atoms, 400 k-points): 22 s on 16 vCPUs (AMD EPYC)."]}}